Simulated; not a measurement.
{"formula": "Ac2Ag2In", "space_group": "Cmmm", "property": "orbital make-up of the electronic states", "method": {"name": "r²SCAN, with Löwdin's projections of the states", "program": "our DFT code", "known_error": "In our tests on 61 crystals, our DFT code and VASP agreed within 0.05 eV on a centre and 1 point on a share nine times in ten, but another choice of orbitals often changes a share by 10 to 60% of itself, and typically moves a centre by 0.1 eV, or by 0.3 for an early metal's d and 0.7 for a metal's p."}, "notes": ["Our DFT code projects the states on free atoms' orbitals, made orthogonal by Löwdin's method, and our own script averages over energy, so counts and shares are approximate.", "A shell's centre is the mean energy of the middle 80% of its filled states, over all its element's atoms, and its marks are the means around their 10% and 90% points. Its count includes its share of the bonds, so a formally empty shell has one too.", "Energies are from the Fermi level, and states are counted down to −12 eV, or −17 for Ac 6d, In 5s and In 5p. A shell may have gaps between its marks, so its centre is a mean and needn't be a level. Weight in a distant band can pull a mark far out, and the centre too.", "Densities of states are of both spins, and are converged to about 5%, except beside narrow peaks and in dips. Those at the Fermi level are averaged over about 0.1 eV, so beside a steep edge they take in its tail.", "The rest of the states lies in shells that aren't named, such as most elements' outer s, or in no orbital, as between the atoms. Most metals' empty p shells aren't projected on, so their neighbours' counts and shares take in part of that weight.", "The d shell of Ac is wide enough to take in part of the neighbours' states, so its weight in the filled states and at the Fermi level can be too high.", "The f shell of Ac is empty in the free atom, so its count is mixed in from other states, and its weight in the filled states and at the Fermi level depends much on the projection.", "These states are calculated without spin–orbit coupling, which would split In 5p."], "structure": {"cell": {"a": 4.778, "b": 15.484, "c": 4.007}, "sites": [["Ac", "4i", 0, 0.1229, 0], ["Ag", "4j", 0, 0.3004, 0.5], ["In", "2c", 0.5, 0, 0.5]], "relaxed_in": "r²SCAN", "starting_structure": "a guess, made by putting other elements into another crystal's structure, and relaxing or resizing it with learned potentials"}, "values": {"filled_shells": {"Ac 6d": {"electrons_per_atom": 2.2, "centre_eV": -2.2, "lower_mark_eV": -5.9, "upper_mark_eV": -0.3}, "Ac 5f": {"electrons_per_atom": 0.3, "centre_eV": -2.19, "lower_mark_eV": -5.6, "upper_mark_eV": -0.2}, "Ag 4d": {"electrons_per_atom": 9.7, "centre_eV": -5.25, "lower_mark_eV": -5.9, "upper_mark_eV": -4.6}, "In 5s": {"electrons_per_atom": 1.2, "centre_eV": -5.35, "lower_mark_eV": -6.5, "upper_mark_eV": -2.9}, "In 5p": {"electrons_per_atom": 2.2, "centre_eV": -1.65, "lower_mark_eV": -7.1, "upper_mark_eV": -0.3}}, "states_at_the_fermi_level_per_eV_per_atom": 0.59, "mean_states_per_eV_per_atom_in_ranges_from_the_fermi_level": {"−1.5 to 0 eV": 0.57, "−0.3 to 0 eV": 0.63, "0 to 0.3 eV": 0.77, "0 to 1.5 eV": 0.7}, "shares_at_the_fermi_level_percent": {"Ac 6d": 52, "In 5p": 19, "Ac 5f": 9, "Ag 4d": 2, "In 5s": 1, "the rest": 16}, "states_at_the_fermi_level_per_eV_per_atom_of_its_element": {"Ac 6d": 0.78, "Ac 5f": 0.13, "Ag 4d": 0.034, "In 5s": 0.037, "In 5p": 0.56}}, "ground_state": {"method": "r²SCAN", "program": "our DFT code", "energy_above_hull_meV_per_atom": 15, "magnetic_order": "none"}, "notes_on_the_results": {"notes": ["Within 1.5 eV of the Fermi level the density of states, per eV and atom and averaged over about 0.1 eV, is highest (1.05) at +0.75 eV. It stays above half of that from −0.72 to +1.13 eV. Within 1.5 eV of the Fermi level it is lowest (0.38) at +1.25 eV."]}, "run_times": {"this_property": ["Our DFT code, r²SCAN single point with density of states (5 atoms, 576 k-points, 3,600-point k-mesh for the density of states): 51 s on 16 vCPUs (Intel Xeon)."]}}